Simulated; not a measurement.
{"material": "Pm-3m NdCd(110) on R-3m RbHoO₂(10-14)", "family": "metals on semiconductors and insulators", "design": {"substrate": "RbHoO2", "film": "NdCd", "fit": 1}, "method": "One abrupt interface between two stoichiometric slabs in vacuum, at 0 K, with the film strained to the substrate. Indices are on the axes of each space group's standard setting. Each crystal was relaxed beforehand in r²SCAN+rVV10 in VASP. The learned potential PET-MAD ranked its faces and endings, and with D3 chose the arrangement, and but for magnetic metals and some other magnets set the film's thinning and inner displacements and each slab's far face, which DFT holds as they are. r²SCAN+rVV10 in our DFT code (PAW, 480 eV, dipole correction) relaxed up to 6 Å on each side of the interface, and the same atoms of each slab alone, for up to three pairs of endings. The values are those of the pair with the highest work of separation less the cost of its two cuts, which is the potential's less what the bare slabs gain in DFT. Band edges are those of the unstrained bulk crystals in HSE06, plus any spin–orbit shift from r²SCAN in VASP, lined up by the atoms' potentials in each slab's middle, and followed to the interface along any field there.", "check_against_measurements": {"summary": "The barriers were compared with published measurements on 249 pairs, whatever face was measured and with a pair's two barriers related by its measured gap, and were 0.45 eV off for electrons and 0.53 for holes (root mean square), with the largest misses on wide gaps. Their differences between two substrates under one metal beat predicting none, though for electrons only narrowly without the gaps of over 5 eV, but those between two metals on one substrate didn't: they were 0.44 eV off against 0.38, though 70% of those measured at 0.2 eV or more had the right sign. The works were compared with those of 62 pairs, mostly from liquid drops on ceramics or glass and then raised by 28% (the median by which the solid metals' calculated surface energies exceed their liquids' measured surface tensions), and were 0.76 J/m² too high on average, most of all on nitrides, SiC and diamond, and their differences were worse than predicting none (1.04 against 0.54 J/m²). The dipole is unchecked. Where two metals' barriers were calculated to differ by 0.65 eV or more, the measured difference was typically a third of that, so a ranking of metals is the calculation's, and may not hold in real contacts. The 25 electron barriers that were calculated at 0.6 eV or less, with 1.5 eV or more for holes, were 0.5 eV too low on average. About a fifth of the library was added after this comparison: most of its magnets, ordered alloys and semimetals, every crystal of over 24 atoms, and those with Pr, Nd or a noble gas. Eleven electron barriers with those metals, seven of them Cr's, were then 0.77 eV off, or 0.43 without Cr on BN, which was 2.2 eV too low. Three more were stopped unfinished.", "properties": {"electron barrier": {"bar": "missed, with an error in a change of substrate of 0.63 eV, against a bar of 0.40 and 1.31 for predicting no change", "least_change_taken_as_resolved": "0.65 eV"}, "hole barrier": {"bar": "missed, with an error in a change of substrate of 0.80 eV, against a bar of 0.40 and 1.71 for predicting no change", "least_change_taken_as_resolved": "0.8 eV"}}, "failed": {"a barrier's change between two metals on one substrate": "an error of 0.44 eV, against a bar of 0.40 and 0.38 for predicting no change", "work of separation": "an error in a change of 1.04 J/m², against a bar of 0.45 and 0.54 for predicting no change"}}, "known_limit": "Against measurements of liquid metals on crystals with a gap, this method's works of separation did worse than predicting no change. They are those of ideal, clean faces, and can be many times the measured ones, above all on diamond, SiC and nitrides. Where our DFT code holds a lanthanide's 4f shell in the core, it uses pslibrary's PAW files with an added f projector. That projector was set by agreement with VASP, so a repeat in VASP isn't wholly independent.", "warnings": ["The 4f electrons of Nd and Ho are held in the core, as for a trivalent atom, by pslibrary's PAW files with an added f projector that was set by agreement with VASP.", "Nothing tests how far the two crystals would react in time, or whether this interface could be grown. Other faces, endings or oxygen contents can give very different values."], "caution": "Some of these results are doubtful; see the notes after them.", "substrate": {"formula": "RbHoO2", "space_group": "R-3m", "lattice_lengths_A": [3.446, 3.446, 19.424], "face": "(10-14)", "cells_in_the_ending": 1, "outer_planes_before_relaxing": "RbHoO, O at 0.5 Å, RbHoO at 2.7 Å", "on_the_relaxed_bare_face": "each element's outermost atom lies at a depth of 0.0 Å for Rb, 0.2 Å for O and 0.5 Å for Ho", "hse06_gap_eV": 5.06, "r2scan_rvv10_gap_without_spin_orbit_coupling_eV": 4.07, "spin_orbit_coupling_included": true, "bare_ionisation_energy_eV": 4.71, "bare_electron_affinity_eV": -0.35}, "film": {"formula": "NdCd", "space_group": "Pm-3m", "lattice_lengths_A": [3.823, 3.823, 3.823], "face": "(110)", "cells_in_the_ending": 1, "outer_planes_before_relaxing": "NdCd, NdCd at 2.7 Å", "on_the_relaxed_bare_face": "each element's outermost atom lies at a depth of 0.0 Å for Nd and 0.2 Å for Cd", "note": "The lattice lengths are the unstrained crystal's, and the bare levels the strained film's.", "bare_work_function_eV": 3.57}, "fit": "4 cells of NdCd(110) on 3 of RbHoO₂(10-14), with [001] along [20-2-1], in 78.6 Å² and 136 atoms; the film is strained by −0.6% and −4.4% in the plane and +2.3% along its normal", "values": {"electron_barrier_eV": 1.33, "hole_barrier_eV": 3.73, "work_of_separation_J_per_m2": 0.98, "shortest_distance_across_A": 2.28, "interface_dipole_eV": 2.59}, "standard_errors": {}, "definitions": {"electron_barrier_eV": "The substrate's conduction edge less the Fermi level.", "hole_barrier_eV": "The Fermi level less the substrate's valence edge.", "work_of_separation_J_per_m2": "The energy to part the interface into two relaxed slabs, with the film still strained.", "shortest_distance_across_A": "The shortest distance between an atom of the substrate and one of the film.", "interface_dipole_eV": "How far joining raises the film's levels against the substrate's, from where a common vacuum level puts them."}, "search": ["the learned potential PET-MAD, with D3's dispersion, relaxed 32 placings, and has a work of separation of 1.00 J/m² for this one", "RbHoO₂ ends, before relaxing and in one cell of its face, in RbHoO, O at 0.5 Å, RbHoO at 2.7 Å", "NdCd ends, before relaxing and in one cell of its face, in NdCd, NdCd at 2.7 Å", "the potential has no spin, and was given Y in place of Ho and La in place of Nd"], "other_endings": [], "bonding": "shortest distance across 2.28 Å (Nd–O, the film's atom first); contacts within 1.17 times their covalent radii and 0.7 Å of both atoms' shortest: Nd–O 2.5 per nm² at 2.28–2.30 Å, Cd–Rb 3.8 per nm² at 3.43–3.80 Å, Cd–Ho 3.8 per nm² at 3.45–3.70 Å, Nd–Rb 2.5 per nm² at 3.57–3.93 Å, Nd–Ho 2.5 per nm² at 3.74–4.26 Å", "structure": {"cell_A": [[0.0, 7.599, 0.0], [-10.337, 0.0, 0.0], [0.0, 0.0, 46.08]], "symbols": "O Rb Ho O O Rb Ho O O Rb Ho O O Rb Ho O O Rb Ho O O Rb Ho O O Rb Ho O O Rb Ho O O Rb Ho O O Rb Ho O O Rb Ho O O Rb Ho O O Rb Ho O O Rb Ho O O Rb Ho O O Rb Ho O O Rb Ho O O Rb Ho O O Rb Ho O O Rb Ho O O Rb Ho O O Rb Ho O O Rb Ho O O Rb Ho O Nd Cd Nd Cd Nd Cd Nd Cd Nd Cd Nd Cd Nd Cd Nd Cd Nd Cd Nd Cd Nd Cd Nd Cd Nd Cd Nd Cd Nd Cd Nd Cd Nd Cd Nd Cd Nd Cd Nd Cd", "substrate_atoms": 96, "positions_from_the_learned_potential_A": [[-3.45, 6.56, 6.81], [-5.16, 4.19, 6.52], [-5.17, 0.35, 7.08], [-3.45, 1.92, 7.19], [-5.17, 0.53, 9.26], [-3.44, 5.76, 9.47], [-3.45, 2.07, 9.47], [-5.17, 3.53, 9.75], [-3.45, 2.1, 11.81], [-5.17, 7.39, 12.06], [-5.17, 3.59, 12.06], [-3.45, 5.08, 12.31], [-5.17, 3.66, 14.35], [-3.45, 1.35, 14.6], [-3.45, 5.15, 14.6], [-5.17, 6.64, 14.85], [-3.45, 5.22, 16.89], [-5.17, 2.91, 17.14], [-5.17, 6.71, 17.14], [-3.45, 0.6, 17.4], [-5.17, 6.78, 19.43], [-3.45, 4.48, 19.69], [-3.45, 0.68, 19.69], [-5.17, 2.17, 19.94], [-3.42, 0.77, 22.04], [-5.16, 6.08, 22.08], [-5.17, 2.25, 22.19], [-3.36, 3.75, 22.47], [-5.16, 2.42, 24.41], [-6.74, 0.12, 24.8], [-6.79, 3.94, 24.67], [-5.16, 5.39, 24.62], [-0.0, 6.56, 6.81], [-1.71, 4.19, 6.52], [-1.72, 0.35, 7.08], [-0.0, 1.92, 7.19], [-1.72, 0.53, 9.26], [-10.33, 5.76, 9.47], [-0.0, 2.07, 9.47], [-1.72, 3.53, 9.75], [-0.0, 2.1, 11.81], [-1.72, 7.39, 12.06], [-1.72, 3.59, 12.06], [-0.0, 5.08, 12.31], [-1.72, 3.66, 14.35], [-0.0, 1.35, 14.6], [-0.0, 5.15, 14.6], [-1.72, 6.64, 14.85], [-0.0, 5.22, 16.89], [-1.72, 2.91, 17.14], [-1.72, 6.71, 17.14], [-0.0, 0.6, 17.4], [-1.72, 6.78, 19.43], [-0.0, 4.48, 19.69], [-0.0, 0.68, 19.69], [-1.72, 2.17, 19.94], [-0.0, 0.76, 22.06], [-1.7, 6.08, 22.33], [-1.71, 2.24, 22.23], [-0.0, 3.69, 22.78], [-1.81, 2.37, 25.0], [-3.57, 0.12, 24.8], [-3.54, 3.94, 24.67], [-1.79, 5.34, 25.3], [-6.89, 6.56, 6.81], [-8.61, 4.19, 6.52], [-8.62, 0.35, 7.08], [-6.89, 1.92, 7.19], [-8.62, 0.53, 9.26], [-6.89, 5.76, 9.47], [-6.89, 2.07, 9.47], [-8.62, 3.53, 9.75], [-6.89, 2.1, 11.81], [-8.61, 7.39, 12.06], [-8.61, 3.59, 12.06], [-6.89, 5.08, 12.31], [-8.61, 3.66, 14.35], [-6.89, 1.35, 14.6], [-6.89, 5.15, 14.6], [-8.61, 6.64, 14.85], [-6.89, 5.22, 16.89], [-8.61, 2.91, 17.14], [-8.61, 6.71, 17.14], [-6.89, 0.6, 17.4], [-8.61, 6.78, 19.43], [-6.89, 4.48, 19.69], [-6.89, 0.68, 19.69], [-8.61, 2.17, 19.94], [-6.91, 0.77, 22.04], [-8.62, 6.07, 22.33], [-8.62, 2.23, 22.26], [-6.97, 3.75, 22.47], [-8.52, 2.36, 24.95], [-10.33, 0.07, 24.97], [-10.33, 3.83, 25.06], [-8.54, 5.33, 25.3], [-7.73, 5.78, 39.56], [-5.14, 0.07, 39.03], [-5.15, 5.77, 36.33], [-7.74, 0.07, 36.86], [-7.73, 5.77, 33.64], [-5.15, 0.07, 33.64], [-5.16, 5.74, 30.84], [-7.73, 0.11, 30.41], [-7.96, 5.7, 27.57], [-5.16, 0.11, 28.23], [-2.56, 5.78, 39.56], [-10.31, 0.07, 39.03], [-10.32, 5.77, 36.33], [-2.57, 0.07, 36.86], [-2.56, 5.77, 33.64], [-10.32, 0.07, 33.64], [-10.32, 5.77, 31.01], [-2.58, 0.1, 30.41], [-2.35, 5.7, 27.57], [-10.32, 0.16, 28.48], [-7.73, 1.98, 39.56], [-5.14, 3.87, 39.03], [-5.15, 1.97, 36.33], [-7.74, 3.87, 36.86], [-7.73, 1.97, 33.64], [-5.15, 3.87, 33.64], [-5.15, 2.0, 30.87], [-7.75, 3.82, 30.41], [-7.91, 2.03, 27.49], [-5.16, 3.83, 28.04], [-2.56, 1.98, 39.56], [-10.31, 3.87, 39.03], [-10.32, 1.97, 36.33], [-2.57, 3.87, 36.86], [-2.56, 1.97, 33.64], [-10.32, 3.87, 33.64], [-10.32, 1.96, 31.08], [-2.56, 3.84, 30.42], [-2.39, 2.03, 27.49], [-10.32, 3.76, 28.47]], "relaxed_positions_A": [[-3.45, 6.56, 6.81], [-5.16, 4.19, 6.52], [-5.17, 0.35, 7.08], [-3.45, 1.92, 7.19], [-5.17, 0.53, 9.26], [-3.44, 5.76, 9.47], [-3.45, 2.07, 9.47], [-5.17, 3.53, 9.75], [-3.45, 2.1, 11.81], [-5.17, 7.39, 12.06], [-5.17, 3.59, 12.06], [-3.45, 5.08, 12.31], [-5.17, 3.66, 14.35], [-3.45, 1.35, 14.6], [-3.45, 5.15, 14.6], [-5.17, 6.64, 14.85], [-3.45, 5.22, 16.89], [-5.17, 2.91, 17.14], [-5.17, 6.71, 17.14], [-3.45, 0.6, 17.4], [-5.17, 6.78, 19.43], [-3.45, 4.48, 19.69], [-3.45, 0.68, 19.69], [-5.17, 2.17, 19.94], [-3.44, 0.76, 21.97], [-5.19, 6.07, 22.12], [-5.18, 2.23, 22.17], [-3.41, 3.73, 22.43], [-5.16, 2.34, 24.37], [-6.82, 0.14, 24.92], [-6.82, 3.79, 24.65], [-5.21, 5.26, 24.61], [-0.0, 6.56, 6.81], [-1.71, 4.19, 6.52], [-1.72, 0.35, 7.08], [-0.0, 1.92, 7.19], [-1.72, 0.53, 9.26], [-10.33, 5.76, 9.47], [-0.0, 2.07, 9.47], [-1.72, 3.53, 9.75], [0.0, 2.1, 11.81], [-1.72, 7.39, 12.06], [-1.72, 3.59, 12.06], [0.0, 5.08, 12.31], [-1.72, 3.66, 14.35], [0.0, 1.35, 14.6], [0.0, 5.15, 14.6], [-1.72, 6.64, 14.85], [0.0, 5.22, 16.89], [-1.72, 2.91, 17.14], [-1.72, 6.71, 17.14], [0.0, 0.6, 17.4], [-1.72, 6.78, 19.43], [0.0, 4.48, 19.69], [0.0, 0.68, 19.69], [-1.72, 2.17, 19.94], [-0.01, 0.75, 21.98], [-1.72, 6.07, 22.32], [-1.72, 2.22, 22.26], [-0.04, 3.75, 22.62], [-1.78, 2.31, 24.62], [-3.59, 0.05, 24.81], [-3.56, 3.85, 24.63], [-1.79, 5.23, 25.25], [-6.89, 6.56, 6.81], [-8.61, 4.19, 6.52], [-8.62, 0.35, 7.08], [-6.89, 1.92, 7.19], [-8.62, 0.53, 9.26], [-6.89, 5.76, 9.47], [-6.89, 2.07, 9.47], [-8.62, 3.53, 9.75], [-6.89, 2.1, 11.81], [-8.61, 7.39, 12.06], [-8.61, 3.59, 12.06], [-6.89, 5.08, 12.31], [-8.61, 3.66, 14.35], [-6.89, 1.35, 14.6], [-6.89, 5.15, 14.6], [-8.61, 6.64, 14.85], [-6.89, 5.22, 16.89], [-8.61, 2.91, 17.14], [-8.61, 6.71, 17.14], [-6.89, 0.6, 17.4], [-8.61, 6.78, 19.43], [-6.89, 4.48, 19.69], [-6.89, 0.68, 19.69], [-8.61, 2.17, 19.94], [-6.9, 0.76, 21.97], [-8.6, 6.08, 22.34], [-8.63, 2.24, 22.23], [-6.93, 3.73, 22.43], [-8.61, 2.34, 24.45], [-10.3, 0.07, 24.9], [-10.32, 3.7, 24.89], [-8.54, 5.19, 25.32], [-7.7, 5.64, 39.43], [-5.11, -0.06, 38.9], [-5.12, 5.64, 36.2], [-7.71, -0.06, 36.73], [-7.7, 5.64, 33.51], [-5.12, -0.06, 33.51], [-4.86, 5.56, 30.71], [-7.65, -0.42, 30.62], [-8.02, 5.53, 27.53], [-5.02, -0.22, 28.24], [-2.53, 5.64, 39.43], [-10.28, -0.06, 38.9], [-10.29, 5.64, 36.2], [-2.54, -0.06, 36.73], [-2.53, 5.64, 33.51], [-10.29, -0.06, 33.51], [-10.51, 5.65, 30.79], [-2.54, 0.2, 30.45], [-2.15, 5.54, 27.48], [-10.26, 0.17, 28.32], [-7.7, 1.84, 39.43], [-5.11, 3.74, 38.9], [-5.12, 1.84, 36.2], [-7.71, 3.74, 36.73], [-7.7, 1.84, 33.51], [-5.12, 3.74, 33.51], [-5.3, 1.89, 30.78], [-7.74, 4.09, 30.64], [-7.5, 1.86, 28.39], [-5.06, 3.95, 27.9], [-2.53, 1.84, 39.43], [-10.28, 3.74, 38.9], [-10.29, 1.84, 36.2], [-2.54, 3.74, 36.73], [-2.53, 1.84, 33.51], [-10.29, 3.74, 33.51], [-10.04, 1.8, 31.0], [-2.46, 3.43, 30.44], [-2.52, 1.92, 27.66], [-10.25, 3.46, 28.32]], "largest_force_eV_per_A": 0.23}, "notes_on_the_results": {"warnings": ["The slab of RbHoO₂ carries a field, by which its levels are put 0.17 eV lower at the interface than in its middle. The values are less sure for that.", "In the joined cell, through much of the slab of NdCd, some distances between neighbours have changed by about 0.4 Å beyond any strain, so it may no longer have the structure that is named.", "Relaxation hadn't settled in the joined cell (0.23 eV/Å)."]}, "run_times": ["structure search with the learned potential PET-MAD and D3 (136 atoms): 246 s on 16 vCPUs (AMD EPYC).", "r²SCAN+rVV10 potentials and edges of a bulk crystal in our DFT code (4 atoms): 5 s on 16 vCPUs (AMD EPYC).", "HSE06 band edges of a bulk crystal in our DFT code (4 atoms): 18 s on 16 vCPUs (AMD EPYC).", "r²SCAN+rVV10 relaxation of a slab in our DFT code, 3 runs (136 atoms): 4,361 to 5,998 s each on 16 vCPUs (Intel Xeon).", "r²SCAN+rVV10 single point of a slab in our DFT code (136 atoms): 10,718 s on 16 vCPUs (Intel Xeon).", "r²SCAN+rVV10 relaxation of a slab in our DFT code, 2 runs (40 to 96 atoms): 134 to 141 s each on 16 vCPUs (Intel Xeon).", "r²SCAN+rVV10 single point of a slab in our DFT code, 2 runs (40 to 96 atoms): 117 to 264 s each on 16 vCPUs (Intel Xeon)."]}